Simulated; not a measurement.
{"reaction": "C6H5NH2 + SiH(OSiH3)3 → H2 + Si(OSiH3)3(NHC6H5)", "site": "SiH(OSiH3)3 stands for a hydride. The surface is silica.", "what": "Exchange. It breaks H–N and Si–H, and makes H–H and Si–N.", "about": "In area-selective deposition, unwanted growth often starts at a few sites or flaws of the surface that should stay bare. This is one first reaction at such a site, of a precursor, a fragment of one, an inhibitor, a co-reactant or a by-product. The second reactant is a small molecule that stands for one site of a surface, and its other groups only cap the bonds that would go on into the solid. It's free in the gas, so it lacks the solid's stiffness, crowding and neighbouring sites, and a cap that bends round and binds can set a value or a trend. Each molecule is taken as a monomer, though some dimerise, as many of Al's do. The entropies and rates are those of two free molecules, so they don't give a chance of sticking to a surface. The reaction was listed by rule, so the same pair may react faster in another way, and its molecules may never have been made. A complex may be held by a cap, and needn't be the lowest. Formulas show which atoms were joined at the start, and no multiple bonds.", "method": {"program": "PySCF 2.15.1, in Gaussian basis sets with density fitting. Elements beyond Kr have scalar-relativistic core potentials, and lighter ones no relativity.", "search": "The learned potential OrbMol-v2 searched each molecule's shapes, conformers and spins. It sought the path from random guesses with the bonds half made, and by drawing the free molecules together, and followed each saddle down on both sides. Isomers of one complex are taken to interconvert freely.", "structures": "The lowest few forms of each molecule and the lowest path's saddles were relaxed in ωB97X-D3(BJ), in def2-TZVP with def2-SVP on C and H. So were that path's intermediates, and the reactants' complex and the deepest one where the potential binds them by over 34 kJ/mol, in one whole spin. That functional also gave the harmonic vibrations (by finite differences), the dipoles, the Mayer bond orders and the Hirshfeld charges, whose free atoms are spherical, spin-restricted Hartree–Fock ones.", "energies": "Single points on those structures in def2-TZVPD, with no counterpoise correction. ωB97M-V is the main method, and each molecule has the spin that is lowest in it. Open shells are unrestricted, and so is a singlet saddle, pair's complex or molecule with a partly filled d shell, where ωB97X-D3(BJ) finds that lower. Those states were tested for stability only in that functional, from which the others start. The d⁰ molecules of Cr, Ru and Os were tested too, unless a doubt says otherwise, but are taken as open shells only where all four functionals prefer that by 8 kJ/mol or more, since exact exchange favours it. Other singlet molecules are restricted and untested. r²SCAN has no exact exchange, and usually puts barriers too low. Spin–orbit coupling is left out, but for the levels of free O, OH and halogen atoms, which are from separate first-order PBE0 runs in our DFT code.", "thermal_terms": "Ideal gases at 1 bar, of rigid rotors with unscaled harmonic vibrations, each in one conformer. The entropy of modes under about 100 cm⁻¹ is damped by Grimme's formula. All the methods share these terms.", "rates": "Transition-state theory from the free reactants over each saddle, with Eckart's tunnelling. That is in series with their meeting, as hard spheres 5 Å across, and with the products' parting, by detailed balance with such a meeting (or for a single product, with its falling apart at kT/h). They're forward rates, in the limit of high pressure, with any complex in a steady state. An error of 10 kJ/mol changes one eightfold at 300 °C. The shared entropies' error can be tenfold too, and isn't in the spread."}, "known_errors": ["Against measurements on small molecules, ωB97M-V missed three of our five marks. Its reaction enthalpies are off by 7 kJ/mol on average (8%) in 27 cases with no transition metal, which passed, and by 20 (24%) in 14 with one, which missed. Its 16 rates of abstraction are off threefold on average, which passed. Its 12 other rates are off twentyfold, and their changes between like cases by 106%, which missed. The worst are its only two of transition metals: Ti(NMe2)4 with NH3 is ten million times too slow, for no known reason, and Fe(CO)4 with H2, which changes spin, 20,000 times too fast. Its 20 activation energies are off by 7 kJ/mol (42%), which missed. In that order CCSD(T), which lacks that Ti case, is off by 6%, 16%, elevenfold, eightfold and 21%. Four more cases have no calculated rate. Nearly all the rates are of silanes and germanes, and none is of Mo, W, Ru, Rh or Ir, nor of an exchange between centres, a silylation, an addition to an oxo or a transfer of O.", "In 47 random cases with a rate, most of them small, a separate search from other random starts gave one over ten times higher in 1 (2%), by 300,000 times, and over ten times lower in 2.", "DFT refines only the potential's lowest saddle for a stage, unless that fails. ", "No site's model was checked against a measurement on a surface. So a small difference between two sites may be chance."], "molecules": {"C6H5NH2": {"spin": "singlet", "reacting_bonds": ["H–N 1.01 Å, order 0.98"], "dipole_D": 1.51, "symmetry_number": 1}, "SiH(OSiH3)3": {"spin": "singlet", "reacting_bonds": ["Si–H 1.47 Å, order 0.97"], "charges_e": ["Si +0.56"], "dipole_D": 0.9, "symmetry_number": 3}, "H2": {"spin": "singlet", "reacting_bonds": ["H–H 0.76 Å, order 1.00"], "dipole_D": 0.0, "symmetry_number": 2}, "Si(OSiH3)3(NHC6H5)": {"spin": "singlet", "reacting_bonds": ["Si–N 1.71 Å, order 1.18"], "charges_e": ["Si +0.59"], "dipole_D": 1.38, "symmetry_number": 1}}, "reaction_enthalpy_at_298_K_kJ_mol": {"ωB97M-V": -72.7, "PW6B95-D3(BJ)": -71.8, "PBE0-D3(BJ)": -68.7, "r²SCAN-D4": -76.1, "range": "7.4 kJ/mol, 10% of their mean size", "signs": "agree"}, "of_which_zero_point_kJ_mol": -20.4, "reaction_entropy_at_298_K_J_mol_K": -60.5, "ωB97M-V_reaction_free_energy_at_1_bar_kJ_mol": {"100 °C": -49.5, "200 °C": -42.9, "300 °C": -36.6, "400 °C": -30.4}, "paths": [{"whole_spin": "singlet", "tries": 248, "path": "The lowest found. A lower one may exist.", "stages": [{"saddle_between": "the reactants' complex and the products' complex, by descents on the potential, whose saddle is like this one", "imaginary_mode_cm-1": "839i", "enthalpy_over_the_free_reactants_at_298_K_kJ_mol": {"ωB97M-V": 138.4, "PW6B95-D3(BJ)": 139.7, "PBE0-D3(BJ)": 128.5, "r²SCAN-D4": 134.8, "range": "11.2 kJ/mol, 8% of their mean size", "signs": "agree"}, "of_which_zero_point_kJ_mol": -4.2, "entropy_at_298_K_J_mol_K": -215.6, "parting": ["H–N 1.12 Å, order 0.61", "Si–H 2.20 Å, order 0.25"], "forming": ["H–H 1.31 Å, order 0.38", "Si–N 1.86 Å, order 0.78"], "charge_on_the_first_reactants_atoms_e": 0.33, "structure_Å": "N 0.00 0.00 0.00; H -0.84 0.54 -0.20; H 0.49 0.40 0.93; C -0.20 -1.42 -0.16; C 0.54 -2.31 0.61; H 1.23 -1.93 1.37; C 0.41 -3.68 0.39; H 0.99 -4.38 0.99; C -0.47 -4.16 -0.58; H -0.57 -5.23 -0.75; C -1.22 -3.26 -1.34; H -1.91 -3.63 -2.11; C -1.08 -1.89 -1.14; H -1.65 -1.18 -1.75; Si 3.63 0.14 0.98; H 3.96 1.53 1.36; H 4.92 -0.56 0.69; H 2.99 -0.62 2.08; O 2.83 0.00 -0.47; Si 1.45 0.72 -0.91; H 1.50 1.19 1.23; O 1.27 2.32 -1.01; Si 1.17 3.43 0.22; H -0.05 3.23 1.04; H 2.39 3.54 1.04; H 0.99 4.72 -0.51; O 1.15 0.15 -2.41; Si 1.66 -1.17 -3.25; H 0.58 -1.52 -4.21; H 1.89 -2.32 -2.34; H 2.90 -0.86 -3.99"}]}], "rates": {"°C": [100, 200, 300, 400], "log10_rate_constant_cm3_per_molecule_and_s": {"ωB97M-V": [-36.8, -32.7, -29.9, -27.9], "PW6B95-D3(BJ)": [-37.0, -32.8, -30.0, -28.0], "PBE0-D3(BJ)": [-35.5, -31.6, -29.0, -27.1], "r²SCAN-D4": [-36.3, -32.3, -29.5, -27.6], "range": [1.5, 1.2, 1.0, 0.9]}, "ωB97M-V_log10_chance_per_collision": [-27.3, -23.2, -20.4, -18.5], "ωB97M-V_limited_at_300_°C_by": "a saddle", "ωB97M-V_tunnelling_factor_at_the_highest_saddle": [1.6, 1.3, 1.2, 1.2]}, "run_times": ["search over shapes, conformers and spins, with the learned potential OrbMol-v2, 3 runs (2 to 17 atoms): 12 to 73 s each on 4 vCPUs (AMD EPYC, Intel Xeon).", "ωB97X-D3(BJ) relaxations and vibrations, and single points in four functionals, in PySCF, 2 runs (2 to 14 atoms): 8 to 452 s each on 4 vCPUs (AMD EPYC).", "ωB97X-D3(BJ) relaxations and vibrations, and single points in four functionals, in PySCF (17 atoms): 1,118 s on 8 vCPUs (AMD EPYC).", "search over shapes, conformers and spins, with the learned potential OrbMol-v2 (29 atoms): 130 s on 16 vCPUs (Intel Xeon).", "ωB97X-D3(BJ) relaxations and vibrations, and single points in four functionals, in PySCF (29 atoms): 2,360 s on 32 vCPUs (AMD EPYC).", "search for a reaction's path, with the learned potential OrbMol-v2, 2 runs (31 atoms): 1,567 to 2,317 s each on 16 vCPUs (AMD EPYC).", "ωB97X-D3(BJ) saddle search and vibrations, and single points in four functionals, in PySCF (31 atoms): 3,373 s on 32 vCPUs (AMD EPYC)."]}